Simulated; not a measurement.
{"material": "amorphous Ge₁₉Sb₁₃Si₉Se₅₉", "family": "chalcogenide glasses", "design": {"Ge": 19, "As": 0, "Sb": 13, "Si": 9, "Ga": 0, "chalcogens": {"Se": 100}}, "nominal_atomic_percent": {"Ge": 19, "Sb": 13, "Si": 9, "Se": 59.0}, "method": "One small cell of this glass, which a learned potential quenched from the melt. r²SCAN-D3 in the DFT code relaxed the atoms without spin, in a cell whose volume the potential had set, and HSE06 was run on the result. A gap lies between a cell's highest filled and lowest empty levels at Γ. The gap without tail states leaves about four orbitals per hundred atoms out of each band. The formation energy is from the elements' crystals, with no correction. The quench is many orders of magnitude faster than any real melt's, and the glass has no hydrogen or pores, so a deposited film may be denser or lighter. This composition may crystallise or unmix when it is really melted. In tests r²SCAN-D3 lowered the potential's resting cells by 20 to 75 meV/atom, so the potential's structures are approximate.", "check_against_measurements": "None of these values has been checked against measurements.", "atoms_in_the_cell": {"Ge": 15, "Sb": 10, "Se": 46, "Si": 7}, "shows_crystalline_order": false, "formation_energy_ev_per_atom": -0.233, "r2scan_gap_ev": 1.33, "r2scan_gap_without_tail_states_ev": 1.862, "hse06_gap_ev": 1.709, "hse06_gap_without_tail_states_ev": 2.301, "relaxation": {"converged": true, "steps": 39, "energy_change_ev": -3.65, "largest_force_left_ev_per_angstrom": 0.047}, "structure_from_the_learned_potential": {"cubic_cell_side_angstrom": 13.291, "positions_angstrom": {"Ge": [[7.63, 12.129, 13.118], [7.652, 6.749, 1.867], [0.93, 12.38, 10.666], [9.827, 2.929, 4.711], [1.718, 7.752, 7.326], [12.619, 8.307, 6.743], [4.351, 3.997, 0.2], [6.615, 2.313, 2.531], [3.418, 1.196, 12.432], [6.032, 12.274, 9.309], [7.463, 13.091, 5.753], [3.629, 0.939, 4.692], [4.265, 3.465, 9.264], [3.004, 6.873, 9.434], [6.16, 0.641, 0.716]], "Sb": [[6.352, 9.817, 0.304], [10.81, 0.254, 12.273], [8.56, 8.412, 4.922], [0.287, 9.454, 12.366], [6.214, 10.573, 3.111], [12.901, 11.189, 4.078], [13.113, 6.32, 1.337], [9.406, 1.931, 7.961], [9.726, 6.276, 10.959], [8.206, 9.455, 9.335]], "Se": [[6.757, 10.599, 7.544], [8.795, 4.011, 6.528], [8.531, 8.512, 0.299], [0.42, 12.058, 12.945], [4.511, 6.1, 12.362], [10.161, 5.359, 0.097], [12.997, 2.78, 7.267], [9.682, 12.391, 1.02], [7.452, 4.97, 10.828], [11.0, 9.977, 7.556], [2.304, 6.487, 2.142], [4.278, 12.241, 5.995], [6.051, 1.765, 4.776], [5.224, 4.282, 2.371], [11.913, 3.925, 4.009], [3.985, 12.924, 0.846], [12.252, 2.236, 13.232], [4.9, 5.758, 8.114], [11.369, 6.241, 6.97], [8.945, 2.073, 11.899], [6.193, 8.02, 3.761], [0.691, 11.64, 6.393], [3.243, 8.756, 5.749], [5.647, 2.294, 12.196], [2.841, 0.414, 10.249], [2.932, 9.303, 13.067], [5.991, 8.5, 10.439], [3.513, 2.466, 7.051], [1.924, 4.522, 9.577], [9.652, 6.774, 3.291], [6.927, 1.009, 7.937], [2.195, 3.022, 0.035], [2.038, 11.143, 3.131], [12.451, 8.822, 1.336], [12.258, 12.993, 9.386], [8.902, 2.948, 2.522], [8.151, 12.164, 10.743], [1.605, 5.519, 5.844], [11.244, 4.338, 10.13], [12.582, 8.618, 4.398], [8.764, 10.662, 3.621], [10.051, 0.694, 5.671], [1.117, 10.158, 9.576], [0.73, 6.441, 12.14], [11.073, 9.808, 11.219], [8.313, 7.09, 8.048]], "Si": [[2.653, 7.093, 13.273], [6.611, 6.557, 9.446], [12.691, 4.673, 6.004], [2.563, 10.903, 5.334], [12.12, 10.666, 9.405], [10.692, 3.49, 12.173], [1.735, 3.781, 7.4]]}}, "structure_relaxed_by_dft": {"cubic_cell_side_angstrom": 13.291, "positions_angstrom": {"Ge": [[7.836, 12.187, 13.09], [7.5, 6.461, 2.097], [1.619, 12.235, 10.984], [9.738, 2.569, 4.932], [1.624, 7.965, 7.564], [12.612, 8.047, 6.641], [4.525, 4.253, 0.428], [6.534, 2.332, 2.827], [3.74, 1.493, 12.743], [6.147, 12.078, 9.215], [7.15, 13.007, 5.602], [3.597, 1.062, 4.864], [4.426, 3.383, 9.102], [3.109, 6.643, 9.199], [6.365, 0.316, 1.358]], "Sb": [[6.858, 9.672, 0.116], [11.295, 0.076, 12.056], [8.474, 8.761, 4.131], [0.42, 9.954, 12.517], [5.144, 10.249, 2.353], [12.785, 10.913, 3.766], [0.041, 6.604, 1.277], [9.217, 1.292, 8.294], [9.104, 6.358, 11.25], [8.356, 9.178, 9.175]], "Se": [[7.686, 10.996, 7.505], [9.026, 3.572, 6.975], [8.869, 8.705, 1.44], [0.305, 12.556, 0.044], [4.93, 6.352, 12.709], [9.261, 4.82, 0.027], [12.711, 2.653, 7.61], [9.903, 12.628, 0.869], [7.289, 4.909, 10.021], [11.238, 9.827, 7.578], [2.45, 6.825, 2.263], [4.212, 12.154, 5.844], [6.015, 1.95, 5.117], [5.094, 4.25, 2.725], [11.83, 3.462, 4.15], [3.982, 13.171, 1.2], [12.196, 2.432, 12.945], [4.763, 5.579, 7.551], [11.298, 6.077, 6.988], [9.165, 2.068, 10.976], [5.953, 8.096, 3.686], [0.485, 11.8, 6.04], [3.106, 8.816, 5.903], [5.843, 2.642, 12.54], [3.203, 0.823, 10.581], [3.466, 9.602, 13.135], [5.851, 8.441, 9.846], [3.159, 1.882, 7.372], [1.983, 4.393, 9.562], [9.018, 6.287, 4.018], [6.628, 1.119, 8.336], [2.373, 3.322, 0.13], [1.955, 10.797, 3.017], [12.325, 9.005, 1.207], [13.139, 12.842, 9.315], [8.785, 3.071, 2.814], [8.204, 12.105, 10.74], [1.445, 4.917, 5.761], [11.302, 5.221, 10.457], [12.347, 8.368, 4.33], [7.114, 12.014, 3.138], [9.675, 0.259, 5.374], [1.444, 9.665, 9.266], [1.171, 6.797, 12.218], [11.434, 10.081, 11.123], [8.146, 7.302, 7.319]], "Si": [[3.04, 7.437, 0.142], [6.504, 6.596, 8.701], [12.522, 4.38, 6.102], [2.403, 10.907, 5.252], [12.628, 10.59, 9.251], [10.595, 3.581, 11.869], [1.532, 3.456, 7.515]]}}, "run_times": ["a learned potential's quench at 0.5 K/ps in LAMMPS, 4 melts to a run, 4 runs (400 atoms): 6,946 to 8,369 s each on 4 vCPUs (AMD EPYC).", "a learned potential's quench of 6 small cells in LAMMPS (78 atoms): 274 s on 4 vCPUs (AMD EPYC).", "r²SCAN-D3 relaxation, 6 runs (78 to 79 atoms): 194 to 476 s each on 16 vCPUs (AMD EPYC).", "r²SCAN-D3 single point, 6 runs (78 to 79 atoms): 10 to 16 s each on 16 vCPUs (AMD EPYC, Intel Xeon).", "HSE06 single point, 6 runs (78 to 79 atoms): 28 to 48 s each on 16 vCPUs (AMD EPYC, Intel Xeon)."]}